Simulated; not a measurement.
{"series": "Wet etching of SiF₃–CF₃, with 3 further water molecules", "what_changes": "the etchant", "about": "These values are gathered from the members' own records, and the series may have further members that aren't given here. A pair of members is compared in the methods that have both. The methods disagree on it if two put it in opposite orders, each by more than any stated margin, and it's otherwise too close to tell if one is within that margin. Signs are counted likewise. A percentage is null where the mean size is within the margin. Agreement between methods doesn't show that they're right.", "quantities": [{"quantity": "the free-energy barrier at 25 °C, in kJ/mol, as the largest rise from the separate reactants, their complex or an intermediate", "methods_and_checks": ["Each cluster is a free molecule, whose name gives the bond that breaks after a dash, or as atoms 1 and 2 of its SMILES, and one step's rate isn't a film's etch rate. The functionals' values are def2-TZVPD single points by PySCF 2.15.1, in SMD water unless another continuum is named, on B3LYP-D4's structures, which a learned potential proposed, and with B3LYP-D4's vibrations. Any CCSD(T) is Psi4 1.11's DLPNO, with MP2's correction to the basis limit and ωB97M-V's solvation. The separate reactants are the cluster alone, and the etchant with its waters, each at 1 mol/L but for water, which is pure. Every method's barrier is along the path whose top is the lowest found by ωB97M-V, though it may start from a minimum beside that path, and every method's highest free energy is on that same path, which needn't be the lowest by the other methods. These calculations missed their check against measurements. ωB97M-V's barriers are 13 kJ/mol (17%) off on average for molecules in water, and order 49 of 53 clearly different pairs rightly, but its differences are about as far off as the measured ones are large. Against films' etch rates it's 27 kJ/mol (30%) off for Si, Ge and their compounds, and 44 (54%) too low for metals' oxides. It orders only 24 of 35 clear pairs of films rightly, and wrongly makes nitride faster than silica in dilute HF, and Ge slower than Si in H₂O₂."], "members": [{"member": "HF", "note": "Associative.", "ωB97M-V": 113.9, "PBE0-D3(BJ)": 121.3, "r²SCAN-D4": 113.9, "LC-ωPBE-D3(BJ)": 126.8, "ωB97M-V in C-PCM": 107.4}, {"member": "F⁻", "note": "Associative.", "ωB97M-V": 117.2, "PBE0-D3(BJ)": 114.3, "r²SCAN-D4": 113.5, "LC-ωPBE-D3(BJ)": 123.3, "ωB97M-V in C-PCM": 114.3}, {"member": "HF₂⁻", "note": "Associative.", "ωB97M-V": 106.5, "PBE0-D3(BJ)": 110.6, "r²SCAN-D4": 103.8, "LC-ωPBE-D3(BJ)": 116.0, "ωB97M-V in C-PCM": 107.2}], "agreement": {"margin": 4.0, "all methods": {"on_each_member's_sign": {"agree": 3, "disagree": 0}, "on_each_pair's_order": {"agree": 0, "disagree": 1, "too_close_to_tell": 2}}, "PBE0-D3(BJ) against ωB97M-V": {"on_each_member's_sign": {"agree": 3, "disagree": 0}, "on_each_pair's_order": {"agree": 1, "disagree": 0, "too_close_to_tell": 2}, "mean_difference": 2.87, "mean_absolute_difference_as_percent_of_the_mean_size": 4.3, "mean_absolute_difference_in_changes_between_members_as_percent_of_their_mean_size": 96.3}, "r²SCAN-D4 against ωB97M-V": {"on_each_member's_sign": {"agree": 3, "disagree": 0}, "on_each_pair's_order": {"agree": 2, "disagree": 0, "too_close_to_tell": 1}, "mean_difference": -2.13, "mean_absolute_difference_as_percent_of_the_mean_size": 1.9, "mean_absolute_difference_in_changes_between_members_as_percent_of_their_mean_size": 34.6}, "LC-ωPBE-D3(BJ) against ωB97M-V": {"on_each_member's_sign": {"agree": 3, "disagree": 0}, "on_each_pair's_order": {"agree": 2, "disagree": 0, "too_close_to_tell": 1}, "mean_difference": 9.5, "mean_absolute_difference_as_percent_of_the_mean_size": 8.4, "mean_absolute_difference_in_changes_between_members_as_percent_of_their_mean_size": 63.6}, "ωB97M-V in C-PCM against ωB97M-V": {"on_each_member's_sign": {"agree": 3, "disagree": 0}, "on_each_pair's_order": {"agree": 1, "disagree": 0, "too_close_to_tell": 2}, "mean_difference": -2.9, "mean_absolute_difference_as_percent_of_the_mean_size": 3.0, "mean_absolute_difference_in_changes_between_members_as_percent_of_their_mean_size": 67.3}}}, {"quantity": "the path's highest free energy above the separate reactants at 25 °C, in kJ/mol", "methods_and_checks": ["Each cluster is a free molecule, whose name gives the bond that breaks after a dash, or as atoms 1 and 2 of its SMILES, and one step's rate isn't a film's etch rate. The functionals' values are def2-TZVPD single points by PySCF 2.15.1, in SMD water unless another continuum is named, on B3LYP-D4's structures, which a learned potential proposed, and with B3LYP-D4's vibrations. Any CCSD(T) is Psi4 1.11's DLPNO, with MP2's correction to the basis limit and ωB97M-V's solvation. The separate reactants are the cluster alone, and the etchant with its waters, each at 1 mol/L but for water, which is pure. Every method's barrier is along the path whose top is the lowest found by ωB97M-V, though it may start from a minimum beside that path, and every method's highest free energy is on that same path, which needn't be the lowest by the other methods. These calculations missed their check against measurements. ωB97M-V's barriers are 13 kJ/mol (17%) off on average for molecules in water, and order 49 of 53 clearly different pairs rightly, but its differences are about as far off as the measured ones are large. Against films' etch rates it's 27 kJ/mol (30%) off for Si, Ge and their compounds, and 44 (54%) too low for metals' oxides. It orders only 24 of 35 clear pairs of films rightly, and wrongly makes nitride faster than silica in dilute HF, and Ge slower than Si in H₂O₂."], "members": [{"member": "HF", "ωB97M-V": 62.4, "PBE0-D3(BJ)": 76.7, "r²SCAN-D4": 60.0, "LC-ωPBE-D3(BJ)": 77.8, "ωB97M-V in C-PCM": 74.3}, {"member": "F⁻", "ωB97M-V": 31.1, "PBE0-D3(BJ)": 33.5, "r²SCAN-D4": 28.0, "LC-ωPBE-D3(BJ)": 33.4, "ωB97M-V in C-PCM": 37.6}, {"member": "HF₂⁻", "ωB97M-V": 38.5, "PBE0-D3(BJ)": 38.3, "r²SCAN-D4": 32.6, "LC-ωPBE-D3(BJ)": 41.8, "ωB97M-V in C-PCM": 37.7}], "agreement": {"margin": 4.0, "all methods": {"on_each_member's_sign": {"agree": 3, "disagree": 0}, "on_each_pair's_order": {"agree": 2, "disagree": 0, "too_close_to_tell": 1}}, "PBE0-D3(BJ) against ωB97M-V": {"on_each_member's_sign": {"agree": 3, "disagree": 0}, "on_each_pair's_order": {"agree": 3, "disagree": 0}, "mean_difference": 5.5, "mean_absolute_difference_as_percent_of_the_mean_size": 12.8, "mean_absolute_difference_in_changes_between_members_as_percent_of_their_mean_size": 46.3}, "r²SCAN-D4 against ωB97M-V": {"on_each_member's_sign": {"agree": 3, "disagree": 0}, "on_each_pair's_order": {"agree": 3, "disagree": 0}, "mean_difference": -3.8, "mean_absolute_difference_as_percent_of_the_mean_size": 8.6, "mean_absolute_difference_in_changes_between_members_as_percent_of_their_mean_size": 11.2}, "LC-ωPBE-D3(BJ) against ωB97M-V": {"on_each_member's_sign": {"agree": 3, "disagree": 0}, "on_each_pair's_order": {"agree": 3, "disagree": 0}, "mean_difference": 7.0, "mean_absolute_difference_as_percent_of_the_mean_size": 15.9, "mean_absolute_difference_in_changes_between_members_as_percent_of_their_mean_size": 41.9}, "ωB97M-V in C-PCM against ωB97M-V": {"on_each_member's_sign": {"agree": 3, "disagree": 0}, "on_each_pair's_order": {"agree": 2, "disagree": 0, "too_close_to_tell": 1}, "mean_difference": 5.87, "mean_absolute_difference_as_percent_of_the_mean_size": 14.5, "mean_absolute_difference_in_changes_between_members_as_percent_of_their_mean_size": 40.6}}}]}